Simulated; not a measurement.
{"series": "Selective deposition: Ru(tmm)(CO)₃ [tricarbonyl(trimethylenemethane)ruthenium] on a layer of each inhibitor on hydroxylated hexagonal La₂O₃(0001), with 10.0 OH per nm²", "what_changes": "the inhibitor", "about": "These values are gathered from the members' own records, and the series may have further members that aren't given here. A pair of members is compared in the methods that have both. The methods disagree on it if two put it in opposite orders, each by more than any stated margin, and it's otherwise too close to tell if one is within that margin. Signs are counted likewise. A percentage is null where the mean size is within the margin. Agreement between methods doesn't show that they're right.", "quantities": [{"quantity": "the whole precursor's adsorption energy on the full layer, in eV", "methods_and_checks": ["Plane-wave PAW DFT on slabs in the DFT code. Learned potentials proposed the structures, r²SCAN+rVV10 converged them, and any other method is a single point on those. Energies have no zero-point terms. Each member has the fastest of its searched reactions, by transition-state theory at 250 °C and 10 Pa, so the sort can change along the series. A product can fall back until its by-product leaves, or until a further step uses it up, which is assumed to take a second. An H atom that splits off an arriving molecule on a metal is assumed not to return. The layer is one packing in a small periodic cell, on an ideal slab, and a missing molecule repeats in every cell. A real layer has a range of gaps, and boundaries and dirt, and can spread aside to make room. A co-reactant can also change it, as by hydrolysing a silane's remaining ligands. So these numbers don't say whether a real film grows. No barrier in a layer has been checked against a measurement. Forty cases on layers were searched again, from another seed and with twice the effort. In r²SCAN+rVV10, 76 bound states moved by 0.06 eV on average (5% of the binding), and three were lower by 0.2 to 0.9 eV. 126 reactions' tops moved by 0.15 eV (13% of their mean distance from the gas's level): 12 were lower by 0.2 to 1.3 eV, and 14 higher by 0.2 to 1.0. So the fastest rate at 250 °C moved over a hundredfold on 17 of 75 faces. Both searches share their potentials and their rules for sites, and can miss the same path. These are calculated steps on ideal slabs, and no forecast of whether or where a film grows, even where the methods agree. A rule that we built on such steps called 22 of 50 published cases of selective deposition rightly (44%), where always saying “no selectivity” gets 25."], "members": [{"member": "aniline", "r²SCAN+rVV10": -0.7, "rev-vdW-DF2": -0.63, "optB88-vdW": -0.92, "HSE06-D3(BJ)": -0.74, "ωB97M-V": -0.78}]}, {"quantity": "the energy of the fastest reaction's top on the full layer, from the reactants, in eV"}, {"quantity": "the whole precursor's adsorption energy on the layer with one molecule missing, in eV", "methods_and_checks": ["Plane-wave PAW DFT on slabs in the DFT code. Learned potentials proposed the structures, r²SCAN+rVV10 converged them, and any other method is a single point on those. Energies have no zero-point terms. Each member has the fastest of its searched reactions, by transition-state theory at 250 °C and 10 Pa, so the sort can change along the series. A product can fall back until its by-product leaves, or until a further step uses it up, which is assumed to take a second. An H atom that splits off an arriving molecule on a metal is assumed not to return. The layer is one packing in a small periodic cell, on an ideal slab, and a missing molecule repeats in every cell. A real layer has a range of gaps, and boundaries and dirt, and can spread aside to make room. A co-reactant can also change it, as by hydrolysing a silane's remaining ligands. So these numbers don't say whether a real film grows. No barrier in a layer has been checked against a measurement. Forty cases on layers were searched again, from another seed and with twice the effort. In r²SCAN+rVV10, 76 bound states moved by 0.06 eV on average (5% of the binding), and three were lower by 0.2 to 0.9 eV. 126 reactions' tops moved by 0.15 eV (13% of their mean distance from the gas's level): 12 were lower by 0.2 to 1.3 eV, and 14 higher by 0.2 to 1.0. So the fastest rate at 250 °C moved over a hundredfold on 17 of 75 faces. Both searches share their potentials and their rules for sites, and can miss the same path. These are calculated steps on ideal slabs, and no forecast of whether or where a film grows, even where the methods agree. A rule that we built on such steps called 22 of 50 published cases of selective deposition rightly (44%), where always saying “no selectivity” gets 25."], "members": [{"member": "aniline", "r²SCAN+rVV10": -0.81, "rev-vdW-DF2": -0.64, "optB88-vdW": -0.97, "HSE06-D3(BJ)": -0.88, "ωB97M-V": -0.92}]}, {"quantity": "the energy of the fastest reaction's top on the layer with one molecule missing, from the reactants, in eV"}]}